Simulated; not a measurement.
{"series": "Adsorption of WF6 on bare HfO₂", "what_changes": "its form and face", "about": "These values are gathered from the members' own records, and the series may have further members that aren't given here. A pair of members is compared in the methods that have both. The methods disagree on it if two put it in opposite orders, each by more than any stated margin, and it's otherwise too close to tell if one is within that margin. Signs are counted likewise. A percentage is null where the mean size is within the margin. Agreement between methods doesn't show that they're right.", "quantities": [{"quantity": "adsorption energy, in eV", "methods_and_checks": ["Plane-wave PAW DFT, with one adsorbate in a periodic slab's cell. A learned potential proposed the poses, r²SCAN+rVV10 relaxed the best, and the other functionals took its lowest structure, which they relaxed again on metals and left as it was elsewhere, so another form may be lower in them. Each value is for the lowest structure found in which the adsorbate stays whole, counted from the clean slab and the free adsorbate, and is negative for binding. A member that reacted in every start, or in effect in its lowest structure, is missing. Reactions weren't searched for and no barrier was calculated, so a member with no remark on a lower product may be only metastable too. Members can also differ in their cell, as each one's coverage shows, and unlike surfaces in their slab's thickness and in how fully they're ended."], "members": [{"member": "bare monoclinic HfO₂(-111)", "note": "0.8 per nm²; W bonded to the surface's O at 1.83 Å; the search also met a lower product of a reaction, at -3.06 eV in r²SCAN+rVV10; its class is unchecked against measurements", "r²SCAN+rVV10": -2.7, "rev-vdW-DF2": -2.11, "RPBE-D3": -1.71, "HSE06-D3": -2.67, "ωB97M-V": -2.78}, {"member": "bare monoclinic HfO₂(001)", "note": "0.9 per nm²; W bonded to the surface's O at 1.72 Å, with 1 Hf–O bond of the slab opened, reaching below the outermost atoms; counted from a metastable form of the clean slab; the search also met a lower product of a reaction, at -4.08 eV in r²SCAN+rVV10; its class is unchecked against measurements", "r²SCAN+rVV10": -3.71, "rev-vdW-DF2": -2.87, "RPBE-D3": -2.17, "HSE06-D3": -3.5, "ωB97M-V": -3.79}, {"member": "bare amorphous HfO₂", "note": "0.8 per nm²; W bonded to the surface's O at 1.76 Å, with 3 Hf–O bonds of the slab opened; the search also met a lower product of a reaction, at -3.46 eV in r²SCAN+rVV10; its class is unchecked against measurements", "r²SCAN+rVV10": -2.8, "rev-vdW-DF2": -2.17, "RPBE-D3": -1.59, "HSE06-D3": -2.72, "ωB97M-V": -2.8}], "agreement": {"margin": 0.05, "all methods": {"on_each_member's_sign": {"agree": 3, "disagree": 0}, "on_each_pair's_order": {"agree": 2, "disagree": 1}}, "rev-vdW-DF2 against r²SCAN+rVV10": {"on_each_member's_sign": {"agree": 3, "disagree": 0}, "on_each_pair's_order": {"agree": 3, "disagree": 0}, "mean_difference": 0.687, "mean_absolute_difference_as_percent_of_the_mean_size": 22.4, "mean_absolute_difference_in_changes_between_members_as_percent_of_their_mean_size": 24.8}, "RPBE-D3 against r²SCAN+rVV10": {"on_each_member's_sign": {"agree": 3, "disagree": 0}, "on_each_pair's_order": {"agree": 2, "disagree": 1}, "mean_difference": 1.25, "mean_absolute_difference_as_percent_of_the_mean_size": 40.6, "mean_absolute_difference_in_changes_between_members_as_percent_of_their_mean_size": 54.5}, "HSE06-D3 against r²SCAN+rVV10": {"on_each_member's_sign": {"agree": 3, "disagree": 0}, "on_each_pair's_order": {"agree": 2, "disagree": 0, "too_close_to_tell": 1}, "mean_difference": 0.107, "mean_absolute_difference_as_percent_of_the_mean_size": 3.5, "mean_absolute_difference_in_changes_between_members_as_percent_of_their_mean_size": 17.8}, "ωB97M-V against r²SCAN+rVV10": {"on_each_member's_sign": {"agree": 3, "disagree": 0}, "on_each_pair's_order": {"agree": 2, "disagree": 0, "too_close_to_tell": 1}, "mean_difference": -0.0533, "mean_absolute_difference_as_percent_of_the_mean_size": 1.7, "mean_absolute_difference_in_changes_between_members_as_percent_of_their_mean_size": 7.9}}}]}